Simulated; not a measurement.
{"step": "H2O* → OH* + H*", "face": "Cu(111)", "method": "r²SCAN+rVV10 single points in two plane-wave PAW programs, our DFT code and VASP 6.6.1 (at 600 eV, mostly on its GW or hard potentials, with real-space projectors and from a rough start in RPBE), on a saddle and the minima on its two sides, as rev-vdW-DF2 made them from a learned potential's path. They share the slab of 64 atoms, the k-mesh and the smearing. Both values are without spin, so that they can be compared. rev-vdW-DF2 found no moment at the saddle, though r²SCAN may have a lower, magnetic state. The minima needn't be the lowest states of the reactants and products, and a star marks what is adsorbed. This tests the programs, and says nothing of the functional's own error.", "bonded": {"before": "no bond to the slab", "top": "O to 2 Cu; H to 1 Cu", "after": "O to 3 Cu; H to 3 Cu"}, "top_above_the_minimum_before_it_eV": {"our DFT code": 1.175, "VASP": 1.167, "difference": "0.008 eV, 0.7% of their mean size"}, "top_above_the_minimum_after_it_eV": {"our DFT code": 1.312, "VASP": 1.307, "difference": "0.005 eV, 0.4% of their mean size"}, "run_times": ["r²SCAN+rVV10 single point on a slab in our DFT code, with a search for lower electronic states, 3 runs (67 atoms): 177 to 233 s each on 16 vCPUs (AMD EPYC, Intel Xeon)."]}